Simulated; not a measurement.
{"series": "Adsorption of compounds of Al on GaN(10-10), with one F on each top Ga and one H on each top N", "what_changes": "the ligands", "about": "These values are gathered from the members' own records, and the series may have further members that aren't given here. A pair of members is compared in the methods that have both. The methods disagree on it if two put it in opposite orders, each by more than any stated margin, and it's otherwise too close to tell if one is within that margin. Signs are counted likewise. A percentage is null where the mean size is within the margin. Agreement between methods doesn't show that they're right.", "quantities": [{"quantity": "adsorption energy, in eV", "methods_and_checks": ["Plane-wave PAW DFT, with one adsorbate in a periodic slab's cell. A learned potential proposed the poses, r²SCAN+rVV10 relaxed the best, and the other functionals took its lowest structure, which they relaxed again on metals and left as it was elsewhere, so another form may be lower in them. Each value is for the lowest structure found in which the adsorbate stays whole, counted from the clean slab and the free adsorbate, and is negative for binding. A member that reacted in every start, or in effect in its lowest structure, is missing. Reactions weren't searched for and no barrier was calculated, so a member with no remark on a lower product may be only metastable too. Members can also differ in their cell, as each one's coverage shows, and unlike surfaces in their slab's thickness and in how fully they're ended."], "members": [{"member": "AlCl3", "note": "1.0 per nm²; Al bonded to the surface's F at 1.82 Å, hydrogen-bonded; counted from the monomer, though its vapour can be largely dimers; the search also met a lower product of a reaction, at -2.37 eV in r²SCAN+rVV10; its class is unchecked against measurements", "r²SCAN+rVV10": -1.68, "rev-vdW-DF2": -1.39, "RPBE-D3": -1.34, "HSE06-D3": -1.72, "ωB97M-V": -1.69}, {"member": "AlMe2Cl", "note": "1.0 per nm²; Al bonded to the surface's F at 1.89 Å, hydrogen-bonded; counted from the monomer, though its vapour can be largely dimers; the search also met a lower product of a reaction, at -2.63 eV in r²SCAN+rVV10; its class is unchecked against measurements", "r²SCAN+rVV10": -1.41, "rev-vdW-DF2": -1.16, "RPBE-D3": -1.1, "HSE06-D3": -1.43, "ωB97M-V": -1.42}, {"member": "AlMe3", "note": "1.0 per nm²; Al bonded to the surface's F at 1.96 Å; counted from the monomer, though its vapour can be largely dimers; the search also met a lower product of a reaction, at -2.74 eV in r²SCAN+rVV10; its class is unchecked against measurements", "r²SCAN+rVV10": -1.14, "rev-vdW-DF2": -0.89, "RPBE-D3": -0.86, "HSE06-D3": -1.14, "ωB97M-V": -1.14}], "agreement": {"margin": 0.05, "all methods": {"on_each_member's_sign": {"agree": 3, "disagree": 0}, "on_each_pair's_order": {"agree": 3, "disagree": 0}}, "rev-vdW-DF2 against r²SCAN+rVV10": {"on_each_member's_sign": {"agree": 3, "disagree": 0}, "on_each_pair's_order": {"agree": 3, "disagree": 0}, "mean_difference": 0.263, "mean_absolute_difference_as_percent_of_the_mean_size": 18.7, "mean_absolute_difference_in_changes_between_members_as_percent_of_their_mean_size": 7.4}, "RPBE-D3 against r²SCAN+rVV10": {"on_each_member's_sign": {"agree": 3, "disagree": 0}, "on_each_pair's_order": {"agree": 3, "disagree": 0}, "mean_difference": 0.31, "mean_absolute_difference_as_percent_of_the_mean_size": 22.0, "mean_absolute_difference_in_changes_between_members_as_percent_of_their_mean_size": 11.1}, "HSE06-D3 against r²SCAN+rVV10": {"on_each_member's_sign": {"agree": 3, "disagree": 0}, "on_each_pair's_order": {"agree": 3, "disagree": 0}, "mean_difference": -0.02, "mean_absolute_difference_as_percent_of_the_mean_size": 1.4, "mean_absolute_difference_in_changes_between_members_as_percent_of_their_mean_size": 7.4}, "ωB97M-V against r²SCAN+rVV10": {"on_each_member's_sign": {"agree": 3, "disagree": 0}, "on_each_pair's_order": {"agree": 3, "disagree": 0}, "mean_difference": -0.00667, "mean_absolute_difference_as_percent_of_the_mean_size": 0.5, "mean_absolute_difference_in_changes_between_members_as_percent_of_their_mean_size": 1.9}}}]}